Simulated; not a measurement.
{"material": "Cmcm CaPtO₃(110) on Fm-3m Cs₂PtCl₆(110)", "family": "junctions of semiconductors and insulators", "design": {"substrate": "Cs2PtCl6", "film": "CaPtO3", "fit": 1}, "method": "One abrupt interface between two stoichiometric slabs in vacuum, at 0 K, with the film strained to the substrate. Indices are on the axes of each space group's standard setting. Each crystal was relaxed beforehand in r²SCAN+rVV10 in VASP. The learned potential PET-MAD ranked its faces and endings, and with D3 chose the arrangement, and but for magnetic metals and some other magnets set the film's thinning and inner displacements and each slab's far face, which DFT holds as they are. r²SCAN+rVV10 in our DFT code (PAW, 480 eV, dipole correction) relaxed up to 6 Å on each side of the interface, and the same atoms of each slab alone, for up to three pairs of endings. The values are those of the pair with the highest work of separation less the cost of its two cuts, which is the potential's less what the bare slabs gain in DFT. Band edges are those of the unstrained bulk crystals in HSE06, plus any spin–orbit shift from r²SCAN in VASP, lined up by the atoms' potentials in each slab's middle, and followed to the interface along any field there.", "check_against_measurements": {"summary": "The valence offsets were compared with published measurements on 103 pairs, whatever face was measured, and the conduction offsets on 40, many of them derived from measured gaps. They were 0.91 and 0.93 eV off (root mean square). Half of the valence offsets were within 0.38 eV, but 19 missed by over 1 eV, and the worst by 3.9 eV. Sorted afterwards, those with a face that is said to be made neutral by a partly filled plane, or with a warning of a field, did no better than predicting no change, and those with a gap of over 6 eV were about 1.2 eV off. The work and the dipole are unchecked. About a fifth of the library was added after this comparison: most of its magnets, ordered alloys and semimetals, every crystal of over 24 atoms, and those with Pr, Nd or a noble gas.", "properties": {"valence offset": {"bar": "missed, with a mean error in a change of 0.92 eV, against a bar of 0.35 and 1.76 for predicting no change", "least_change_taken_as_resolved": "0.95 eV"}, "conduction offset": {"bar": "missed, with a mean error in a change of 0.70 eV, against a bar of 0.35 and 1.42 for predicting no change", "least_change_taken_as_resolved": "0.95 eV"}}}, "known_limit": "Our DFT code often warns that a k-mesh, which is shifted off Γ, lacks the crystal's symmetry. For 107 bulk crystals with that warning, the HSE06 gaps were within 0.1 eV of VASP's. Its effect on the slabs is untested.", "warnings": ["Nothing tests how far the two crystals would react in time, or whether this interface could be grown. Other faces, endings or oxygen contents can give very different values."], "caution": "Some of these results are doubtful; see the notes after them.", "substrate": {"formula": "Cs2PtCl6", "space_group": "Fm-3m", "lattice_lengths_A": [10.153, 10.153, 10.153], "face": "(110)", "cells_in_the_ending": 1, "outer_planes_before_relaxing": "Cl₂, Cs₂PtCl₂ at 1.7 Å (the cut goes through a plane of Cl₄, and leaves it partly filled, with Cl₂)", "on_the_relaxed_bare_face": "each element's outermost atom lies at a depth of 0.0 Å for Cl, 1.6 Å for Pt and 1.6 Å for Cs", "hse06_gap_eV": 3.15, "r2scan_rvv10_gap_without_spin_orbit_coupling_eV": 2.18, "spin_orbit_coupling_included": true, "bare_ionisation_energy_eV": 7.84, "bare_electron_affinity_eV": 4.69}, "film": {"formula": "CaPtO3", "space_group": "Cmcm", "lattice_lengths_A": [3.142, 9.849, 7.357], "face": "(110)", "cells_in_the_ending": 1, "outer_planes_before_relaxing": "O₂, Ca at 0.4 Å, Pt₂O at 1.0 Å, O at 1.4 Å", "on_the_relaxed_bare_face": "each element's outermost atom lies at a depth of 0.0 Å for O, 0.4 Å for Ca and 1.2 Å for Pt", "note": "The lattice lengths are the unstrained crystal's, and the bare levels the strained film's.", "hse06_gap_eV": 3.11, "r2scan_rvv10_gap_without_spin_orbit_coupling_eV": 1.64, "spin_orbit_coupling_included": true, "bare_ionisation_energy_eV": 6.39, "bare_electron_affinity_eV": 3.28}, "fit": "2 cells of CaPtO₃(110) on 1 of Cs₂PtCl₆(110), with [001] along [1-10], in 72.9 Å² and 214 atoms; the film is strained by −1.8% and −2.4% in the plane and +1.3% along its normal", "values": {"valence_offset_eV": 1.45, "conduction_offset_eV": 1.41, "work_of_separation_J_per_m2": 0.71, "shortest_distance_across_A": 2.41, "interface_dipole_eV": 0.0, "alignment": "staggered (type II), with the lower conduction edge in Cs₂PtCl₆ and the higher valence edge in CaPtO₃"}, "standard_errors": {}, "definitions": {"valence_offset_eV": "The film's valence edge less the substrate's.", "conduction_offset_eV": "The film's conduction edge less the substrate's.", "work_of_separation_J_per_m2": "The energy to part the interface into two relaxed slabs, with the film still strained.", "shortest_distance_across_A": "The shortest distance between an atom of the substrate and one of the film.", "interface_dipole_eV": "How far joining raises the film's levels against the substrate's, from where a common vacuum level puts them."}, "search": ["the learned potential PET-MAD, with D3's dispersion, relaxed 32 placings of 2 pairs of endings, and has a work of separation of 0.82 J/m² for this one", "Cs₂PtCl₆ ends, before relaxing and in one cell of its face, in Cl₂, Cs₂PtCl₂ at 1.7 Å (the cut goes through a plane of Cl₄, and leaves it partly filled, with Cl₂)", "CaPtO₃ ends, before relaxing and in one cell of its face, in O₂, Ca at 0.4 Å, Pt₂O at 1.0 Å, O at 1.4 Å"], "other_endings": ["in the same DFT with CaPtO₃ ending in O, O at 0.8 Å, Ca at 1.1 Å, Pt₂O at 1.8 Å (the cut goes through a plane of O₂, and leaves it partly filled, with O), which ranks 0.03 J/m² behind: valence offset +1.42 eV, conduction offset +1.37 eV, dipole +0.01 eV and work of separation 0.81 J/m², with a bare ionisation energy of 6.43 eV for CaPtO₃ and Pt–Cl nearest across (its joined cell's furthest atom, of O, moved 2.64 Å; less sure, for states deep in a bare slab's gap, a rearranged joined cell and a rearranged bare slab)"], "bonding": "shortest distance across 2.41 Å (Pt–Cl, the film's atom first); contacts within 1.17 times their covalent radii and 0.7 Å of both atoms' shortest: Pt–Cl 2.7 per nm² at 2.41 Å, Ca–Cl 5.5 per nm² at 2.87–3.10 Å, O–Cs 5.5 per nm² at 2.95–2.96 Å", "structure": {"cell_A": [[7.179, 0.0, 0.0], [0.0, 10.153, 0.0], [0.0, 0.0, 60.48]], "symbols": "Cl Cl Cs Cs Pt Cl Cl Cl Cl Cl Cl Cs Cs Pt Cl Cl Cl Cl Cl Cl Cs Cs Pt Cl Cl Cl Cl Cl Cl Cs Cs Pt Cl Cl Cl Cl Cl Cl Cs Cs Pt Cl Cl Cl Cl Cl Cl Cs Cs Pt Cl Cl Cl Cl O O Ca O Pt Pt O Ca O O O O Ca O Pt Pt O Ca O O O O Ca O Pt Pt O Ca O O O O Ca O Pt Pt O Ca O O O O Ca O Pt Pt O Ca O O O O Ca O Pt Pt O Ca O O O O Ca O Pt Pt O Ca O O O O Ca O Pt Pt O Ca O O O O Ca O Pt Pt O Ca O O O O Ca O Pt Pt O Ca O O O O Ca O Pt Pt O Ca O O O O Ca O Pt Pt O Ca O O O O Ca O Pt Pt O Ca O O O O Ca O Pt Pt O Ca O O O O Ca O Pt Pt O Ca O O O O Ca O Pt Pt O Ca O O", "substrate_atoms": 54, "positions_from_the_learned_potential_A": [[1.93, 5.07, 7.35], [5.24, 5.07, 7.35], [0.0, 7.52, 9.02], [0.0, 2.63, 9.01], [3.59, 5.08, 8.99], [3.59, 2.73, 8.99], [3.59, 7.42, 8.99], [5.25, 5.07, 10.66], [1.93, 5.07, 10.66], [5.53, 10.15, 10.91], [1.65, 10.15, 10.91], [3.59, 2.55, 12.59], [3.59, 7.6, 12.58], [0.0, 0.0, 12.57], [0.0, 7.82, 12.58], [0.0, 2.34, 12.57], [1.65, 10.15, 14.23], [5.53, 10.15, 14.23], [1.94, 5.08, 14.51], [5.24, 5.08, 14.51], [0.0, 7.61, 16.17], [0.0, 2.54, 16.17], [3.59, 5.08, 16.17], [3.59, 2.74, 16.17], [3.59, 7.42, 16.17], [5.24, 5.08, 17.82], [1.94, 5.08, 17.82], [5.53, 10.15, 18.1], [1.65, 10.15, 18.1], [3.59, 2.54, 19.76], [3.59, 7.61, 19.76], [0.0, 0.0, 19.76], [0.0, 7.81, 19.76], [0.0, 2.34, 19.76], [1.65, 0.0, 21.41], [5.53, 0.0, 21.41], [1.94, 5.08, 21.69], [5.24, 5.08, 21.69], [7.18, 7.59, 23.26], [0.0, 2.54, 23.25], [3.59, 5.1, 23.35], [3.59, 2.75, 23.38], [3.59, 7.44, 23.36], [5.27, 5.11, 25.01], [1.91, 5.12, 25.01], [5.49, 10.05, 25.25], [1.68, 10.05, 25.25], [3.59, 2.81, 26.97], [3.58, 7.48, 27.19], [7.18, 10.09, 26.85], [7.17, 7.73, 26.97], [7.17, 2.28, 26.8], [1.73, 0.14, 28.46], [5.44, 0.14, 28.46], [1.63, 2.64, 53.13], [5.55, 2.64, 53.13], [3.59, 3.78, 52.71], [0.0, 0.51, 52.43], [5.43, 1.19, 51.93], [1.76, 1.19, 51.93], [3.59, 1.88, 51.59], [0.0, 3.54, 51.57], [2.12, 4.45, 50.84], [5.07, 4.45, 50.84], [1.49, 1.66, 50.01], [5.71, 1.66, 50.01], [3.59, 2.87, 49.62], [0.01, 4.31, 49.3], [5.4, 0.0, 48.93], [1.8, 0.01, 48.93], [3.6, 0.8, 48.63], [0.01, 2.34, 48.21], [2.13, 3.43, 47.79], [5.04, 3.43, 47.79], [1.48, 0.72, 47.03], [5.74, 0.73, 47.03], [3.6, 1.86, 46.65], [0.01, 3.36, 46.17], [5.39, 4.15, 45.89], [1.8, 4.15, 45.89], [3.6, 10.02, 45.61], [0.01, 1.36, 45.14], [2.13, 2.5, 44.75], [5.04, 2.49, 44.75], [1.48, 9.94, 44.0], [5.74, 9.94, 44.0], [3.6, 0.92, 43.62], [0.01, 2.42, 43.14], [5.39, 3.21, 42.86], [1.8, 3.21, 42.86], [3.6, 4.0, 42.58], [0.01, 0.42, 42.11], [2.13, 1.56, 41.72], [5.04, 1.55, 41.72], [1.48, 3.93, 40.97], [5.74, 3.93, 40.97], [3.6, 10.14, 40.58], [0.01, 1.48, 40.11], [5.39, 2.27, 39.83], [1.8, 2.27, 39.83], [3.6, 3.07, 39.55], [0.01, 9.64, 39.07], [2.13, 0.62, 38.69], [5.04, 0.61, 38.69], [1.48, 2.99, 37.93], [5.74, 2.99, 37.93], [3.6, 4.13, 37.55], [0.01, 0.54, 37.07], [5.39, 1.33, 36.79], [1.8, 1.34, 36.79], [3.6, 2.13, 36.52], [0.01, 3.62, 36.04], [2.13, 9.83, 35.66], [5.04, 9.83, 35.65], [1.47, 2.06, 34.9], [5.72, 2.05, 34.9], [3.59, 3.17, 34.5], [0.0, 9.78, 34.04], [5.38, 0.41, 33.74], [1.8, 0.41, 33.74], [3.59, 1.2, 33.4], [7.18, 2.65, 33.02], [2.12, 3.87, 32.66], [5.07, 3.87, 32.67], [1.46, 1.14, 31.85], [5.71, 1.14, 31.85], [3.59, 2.12, 31.23], [7.18, 3.75, 31.09], [5.38, 9.54, 30.73], [1.8, 9.54, 30.73], [3.59, 0.11, 30.37], [7.17, 1.96, 29.8], [2.01, 3.03, 29.54], [5.15, 3.03, 29.55], [1.63, 7.72, 53.13], [5.55, 7.72, 53.13], [3.59, 8.86, 52.71], [0.0, 5.58, 52.43], [5.43, 6.27, 51.93], [1.76, 6.27, 51.93], [3.59, 6.96, 51.59], [0.0, 8.61, 51.57], [2.12, 9.52, 50.84], [5.07, 9.52, 50.84], [1.49, 6.74, 50.01], [5.71, 6.73, 50.01], [3.59, 7.95, 49.62], [0.01, 9.38, 49.3], [5.4, 5.08, 48.93], [1.8, 5.08, 48.93], [3.6, 5.87, 48.63], [0.01, 7.42, 48.21], [2.13, 8.51, 47.79], [5.04, 8.5, 47.79], [1.48, 5.8, 47.03], [5.74, 5.81, 47.03], [3.6, 6.94, 46.65], [0.01, 8.43, 46.17], [5.39, 9.22, 45.89], [1.8, 9.23, 45.89], [3.6, 4.94, 45.61], [0.01, 6.44, 45.14], [2.13, 7.57, 44.75], [5.04, 7.57, 44.75], [1.48, 4.86, 44.0], [5.74, 4.87, 44.0], [3.6, 6.0, 43.62], [0.01, 7.5, 43.14], [5.39, 8.29, 42.86], [1.8, 8.29, 42.86], [3.6, 9.08, 42.58], [0.01, 5.5, 42.11], [2.13, 6.63, 41.72], [5.04, 6.63, 41.72], [1.48, 9.0, 40.97], [5.74, 9.01, 40.97], [3.6, 5.06, 40.58], [0.01, 6.56, 40.11], [5.39, 7.35, 39.83], [1.8, 7.35, 39.83], [3.6, 8.14, 39.55], [0.01, 4.56, 39.07], [2.13, 5.7, 38.69], [5.04, 5.69, 38.69], [1.48, 8.06, 37.93], [5.74, 8.07, 37.93], [3.6, 9.2, 37.55], [0.01, 5.62, 37.07], [5.39, 6.41, 36.79], [1.8, 6.41, 36.79], [3.6, 7.2, 36.52], [0.01, 8.7, 36.04], [2.13, 4.76, 35.66], [5.04, 4.75, 35.65], [1.47, 7.15, 34.92], [5.72, 7.14, 34.92], [3.59, 8.26, 34.49], [0.0, 4.7, 34.06], [5.39, 5.5, 33.79], [1.79, 5.5, 33.79], [3.59, 6.27, 33.47], [7.18, 7.74, 33.01], [2.12, 8.91, 32.61], [5.06, 8.91, 32.61], [1.45, 6.18, 31.92], [5.73, 6.18, 31.92], [3.59, 7.18, 31.32], [7.18, 8.81, 31.05], [5.33, 4.46, 30.78], [1.84, 4.45, 30.78], [3.59, 5.15, 30.28], [7.18, 6.91, 29.91], [2.05, 7.82, 29.8], [5.13, 7.82, 29.8]], "relaxed_positions_A": [[1.93, 5.07, 7.35], [5.24, 5.07, 7.35], [0.0, 7.52, 9.02], [0.0, 2.63, 9.01], [3.59, 5.08, 8.99], [3.59, 2.73, 8.99], [3.59, 7.42, 8.99], [5.25, 5.07, 10.66], [1.93, 5.07, 10.66], [5.53, 10.15, 10.91], [1.65, 10.15, 10.91], [3.59, 2.55, 12.59], [3.59, 7.6, 12.58], [0.0, 0.0, 12.57], [0.0, 7.82, 12.58], [0.0, 2.34, 12.57], [1.65, 10.15, 14.23], [5.53, 10.15, 14.23], [1.94, 5.08, 14.51], [5.24, 5.08, 14.51], [0.0, 7.61, 16.17], [0.0, 2.54, 16.17], [3.59, 5.08, 16.17], [3.59, 2.74, 16.17], [3.59, 7.42, 16.17], [5.24, 5.08, 17.82], [1.94, 5.08, 17.82], [5.53, 10.15, 18.1], [1.65, 10.15, 18.1], [3.59, 2.54, 19.76], [3.59, 7.61, 19.76], [0.0, 0.0, 19.76], [0.0, 7.81, 19.76], [0.0, 2.34, 19.76], [1.65, 0.0, 21.41], [5.53, 0.0, 21.41], [1.94, 5.08, 21.69], [5.24, 5.08, 21.69], [7.18, 7.6, 23.32], [-0.0, 2.53, 23.31], [3.59, 5.09, 23.35], [3.59, 2.75, 23.38], [3.59, 7.43, 23.35], [5.25, 5.11, 25.0], [1.93, 5.11, 25.0], [5.48, 10.07, 25.22], [1.7, 10.07, 25.22], [3.59, 2.8, 27.07], [3.59, 7.49, 27.29], [7.18, 10.12, 26.83], [7.18, 7.76, 26.95], [7.18, 2.31, 26.8], [1.73, 0.15, 28.43], [5.45, 0.15, 28.43], [1.63, 2.63, 53.1], [5.55, 2.63, 53.1], [3.59, 3.77, 52.68], [-0.0, 0.5, 52.4], [5.42, 1.18, 51.91], [1.76, 1.18, 51.9], [3.59, 1.87, 51.56], [0.0, 3.53, 51.54], [2.11, 4.44, 50.81], [5.07, 4.44, 50.81], [1.48, 1.65, 49.98], [5.7, 1.65, 49.98], [3.59, 2.86, 49.59], [0.0, 4.3, 49.28], [5.39, -0.01, 48.9], [1.79, -0.0, 48.9], [3.59, 0.79, 48.6], [0.0, 2.33, 48.18], [2.12, 3.42, 47.76], [5.04, 3.42, 47.76], [1.48, 0.72, 47.0], [5.74, 0.72, 47.01], [3.6, 1.85, 46.62], [0.0, 3.35, 46.15], [5.39, 4.14, 45.87], [1.8, 4.14, 45.87], [3.6, 10.01, 45.59], [0.01, 1.35, 45.11], [2.12, 2.49, 44.73], [5.04, 2.48, 44.72], [1.48, 9.93, 43.97], [5.74, 9.93, 43.97], [3.6, 0.91, 43.59], [0.0, 2.41, 43.11], [5.39, 3.2, 42.83], [1.8, 3.2, 42.83], [3.6, 3.99, 42.55], [0.01, 0.41, 42.08], [2.12, 1.55, 41.69], [5.04, 1.54, 41.69], [1.48, 3.92, 40.94], [5.74, 3.92, 40.94], [3.6, 10.13, 40.56], [0.0, 1.47, 40.08], [5.39, 2.26, 39.8], [1.8, 2.26, 39.8], [3.6, 3.06, 39.52], [0.01, 9.63, 39.04], [2.12, 0.61, 38.66], [5.04, 0.6, 38.66], [1.48, 2.98, 37.9], [5.74, 2.98, 37.91], [3.6, 4.12, 37.52], [0.0, 0.53, 37.05], [5.39, 1.32, 36.77], [1.8, 1.33, 36.77], [3.6, 2.12, 36.49], [0.01, 3.61, 36.01], [2.12, 9.82, 35.63], [5.04, 9.82, 35.63], [1.46, 2.05, 34.87], [5.72, 2.05, 34.88], [3.59, 3.17, 34.49], [-0.0, 9.75, 34.01], [5.38, 0.4, 33.72], [1.8, 0.41, 33.72], [3.59, 1.21, 33.39], [7.18, 2.63, 33.02], [2.12, 3.87, 32.65], [5.05, 3.86, 32.65], [1.46, 1.15, 31.83], [5.72, 1.15, 31.83], [3.59, 2.14, 31.25], [7.18, 3.75, 31.1], [5.39, 9.54, 30.72], [1.79, 9.54, 30.72], [3.59, 0.12, 30.36], [7.18, 1.94, 29.86], [2.01, 3.04, 29.56], [5.17, 3.04, 29.56], [1.63, 7.71, 53.1], [5.55, 7.71, 53.1], [3.59, 8.85, 52.68], [-0.0, 5.57, 52.4], [5.42, 6.26, 51.91], [1.76, 6.26, 51.9], [3.59, 6.95, 51.56], [0.0, 8.6, 51.54], [2.11, 9.51, 50.81], [5.07, 9.51, 50.81], [1.48, 6.73, 49.98], [5.7, 6.72, 49.98], [3.59, 7.94, 49.59], [0.0, 9.37, 49.28], [5.39, 5.07, 48.9], [1.79, 5.07, 48.9], [3.59, 5.86, 48.6], [0.0, 7.41, 48.18], [2.12, 8.5, 47.76], [5.04, 8.49, 47.76], [1.48, 5.79, 47.0], [5.74, 5.8, 47.01], [3.6, 6.93, 46.62], [0.0, 8.42, 46.15], [5.39, 9.21, 45.87], [1.8, 9.22, 45.87], [3.6, 4.93, 45.59], [0.01, 6.43, 45.11], [2.12, 7.56, 44.73], [5.04, 7.56, 44.72], [1.48, 4.85, 43.97], [5.74, 4.86, 43.97], [3.6, 5.99, 43.59], [0.0, 7.49, 43.11], [5.39, 8.28, 42.83], [1.8, 8.28, 42.83], [3.6, 9.07, 42.55], [0.01, 5.49, 42.08], [2.12, 6.62, 41.69], [5.04, 6.62, 41.69], [1.48, 8.99, 40.94], [5.74, 9.0, 40.94], [3.6, 5.05, 40.56], [0.0, 6.55, 40.08], [5.39, 7.34, 39.8], [1.8, 7.34, 39.8], [3.6, 8.13, 39.52], [0.01, 4.55, 39.04], [2.12, 5.69, 38.66], [5.04, 5.68, 38.66], [1.48, 8.05, 37.9], [5.74, 8.06, 37.91], [3.6, 9.19, 37.52], [0.0, 5.61, 37.05], [5.39, 6.4, 36.77], [1.8, 6.4, 36.77], [3.6, 7.19, 36.49], [0.01, 8.69, 36.01], [2.12, 4.75, 35.63], [5.04, 4.74, 35.63], [1.46, 7.14, 34.89], [5.73, 7.14, 34.89], [3.59, 8.26, 34.47], [-0.0, 4.67, 34.03], [5.39, 5.48, 33.76], [1.79, 5.49, 33.76], [3.59, 6.27, 33.45], [7.18, 7.72, 33.0], [2.13, 8.91, 32.58], [5.05, 8.91, 32.58], [1.45, 6.19, 31.9], [5.73, 6.19, 31.9], [3.59, 7.19, 31.31], [7.18, 8.8, 31.04], [5.35, 4.47, 30.77], [1.83, 4.47, 30.77], [3.59, 5.18, 30.26], [7.18, 6.89, 29.92], [2.05, 7.83, 29.78], [5.13, 7.83, 29.78]], "largest_force_eV_per_A": 0.021}, "notes_on_the_results": {"warnings": ["Cs₂PtCl₆'s bare levels, and so the dipole, are those of its partly filled plane, and may be far from a real surface's. So may the line-up, where the crystals hardly bond.", "In the slab of CaPtO₃, the elements' potentials have shifted from the bulk's by amounts that differ by 0.30 eV, and their mean places its edges.", "Alone, the slab of CaPtO₃ has states deep in its gap, as a face that isn't fully reconstructed does. Its bare levels, the dipole and the work may therefore be far from a real surface's, and so may the line-up where the crystals hardly bond."]}, "run_times": ["structure search with the learned potential PET-MAD and D3 (214 atoms): 623 s on 16 vCPUs (Intel Xeon).", "r²SCAN+rVV10 potentials and edges of a bulk crystal in our DFT code, 2 runs (9 to 10 atoms): 5 to 8 s each on 16 vCPUs (AMD EPYC).", "HSE06 band edges of a bulk crystal in our DFT code, 2 runs (9 to 10 atoms): 6 to 10 s each on 16 vCPUs (AMD EPYC).", "r²SCAN+rVV10 relaxation of a slab in our DFT code, 5 runs (54 to 214 atoms): 43 to 622 s each on 16 vCPUs (AMD EPYC, Intel Xeon).", "r²SCAN+rVV10 single point of a slab in our DFT code, 5 runs (54 to 214 atoms): 33 to 426 s each on 16 vCPUs (AMD EPYC, Intel Xeon)."]}